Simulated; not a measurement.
{"formula": "Sn4I7Br", "space_group": "P3m1", "property": "effective masses", "method": {"name": "r²SCAN+rVV10 without spin–orbit coupling or phonons, as the bare bands' conductivity masses, averaged over each edge's carriers at 300 K", "program": "The DFT code and BoltzTraP2 26.3.1", "known_error": "In our tests against HSE06 with spin–orbit coupling, r²SCAN's mean masses were 8% off for the electrons of 12 semiconductors and 13% off for the holes of nine, which were mostly too light."}, "notes": ["A carrier's mass is the harmonic mean over directions.", "The distance to the next band is the least at one k-point, among the states within 0.1 eV of the edge.", "A density-of-states mass gives the effective density of states at 300 K, and can lie under the conductivity mass where a band isn't parabolic.", "Spin–orbit coupling on its heavy atoms can change the masses markedly.", "Values are capped at 50 mₑ. A heavier mass is only rough, and the interpolation's noise can make it far too light.", "The remaining notes are on the crystal's structure and ground state.", "The gap of a halide in r²SCAN+rVV10 is typically 25 to 35% too narrow, by our tests.", "With spin–orbit coupling a gap in r²SCAN+rVV10 is usually too narrow, so it needn't be nearer the real one than the gap without."], "structure": {"cell": {"a": 4.456, "c": 27.732}, "sites": [["Sn", "1a", 0, 0, 0], ["Sn", "1a", 0, 0, 0.2549], ["Sn", "1b", "1/3", "2/3", 0.4909], ["Sn", "1b", "1/3", "2/3", 0.7452], ["I", "1a", 0, 0, 0.5585], ["I", "1a", 0, 0, 0.8128], ["I", "1b", "1/3", "2/3", 0.0676], ["I", "1c", "2/3", "1/3", 0.187], ["I", "1c", "2/3", "1/3", 0.4236], ["I", "1c", "2/3", "1/3", 0.6778], ["I", "1c", "2/3", "1/3", 0.9326], ["Br", "1b", "1/3", "2/3", 0.3112]], "relaxed_in": "r²SCAN+rVV10", "starting_structure": "a guess, made by putting other elements into another crystal's structure, and relaxing or resizing it with learned potentials"}, "values": {"electron_mass_mₑ": 0.53, "electron_masses_by_direction_mₑ": {"in the ab plane": 0.35, "along c": "over 50"}, "electron_density_of_states_mass_mₑ": 0.63, "effective_density_of_conduction_states_at_300_K_per_cm3": 1.2e+19, "conduction_bottom_at": "Γ", "distance_to_the_next_conduction_band_eV": 0.26, "hole_mass_mₑ": 3.0, "hole_masses_by_direction_mₑ": {"in the ab plane": 2.6, "along c": 4.4}, "hole_density_of_states_mass_mₑ": 1.8, "effective_density_of_valence_states_at_300_K_per_cm3": 6.2e+19, "valence_top_at": "Γ", "distance_to_the_next_valence_band_eV": 0.09}, "ground_state": {"method": "r²SCAN+rVV10", "program": "dft", "energy_above_hull_meV_per_atom": 10, "magnetic_order": "none"}, "notes_on_the_results": {"notes": ["Electrons, whose edge lies at Γ: 0.35 mₑ in the ab plane and 710 along c, with a harmonic mean of 0.53. Their density-of-states mass, with all bands and valleys, is 0.63 mₑ. At the edge's own wavevector, the next band lies 0.28 eV higher. Among the states within 0.1 eV of the edge, that vertical distance falls to about 0.26 eV."]}, "run_times": {"this_property": ["r²SCAN+rVV10 single point with band energies (12 atoms, 25 k-points, bands at 19 k-points): 37 s on 4 vCPUs (Intel Xeon).", "r²SCAN+rVV10 single point with band energies, 4 runs (12 atoms, 25 k-points): from 19 s (bands at 77 k-points) to 69 s (bands at 320 k-points) on 16 vCPUs, summing to 2.4 min.", "BoltzTraP2, band interpolation and Boltzmann transport (12 atoms, 7 bands, 167 irreducible k-points): 4 s on 4 vCPUs (AMD EPYC).", "Together these used 41 vCPU-minutes."]}}